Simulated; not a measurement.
{"material": "amorphous Ge₂₂Si₁₁Te₆₇", "family": "chalcogenide glasses", "design": {"Ge": 22, "As": 0, "Sb": 0, "Si": 11, "Ga": 0, "chalcogens": {"Te": 100}}, "nominal_atomic_percent": {"Ge": 22, "Si": 11, "Te": 67.0}, "method": "One small cell of this glass, which a learned potential quenched from the melt. r²SCAN-D3 in the DFT code relaxed the atoms without spin, in a cell whose volume the potential had set, and HSE06 was run on the result. A gap lies between a cell's highest filled and lowest empty levels at Γ. The gap without tail states leaves about four orbitals per hundred atoms out of each band. The formation energy is from the elements' crystals, with no correction. The quench is many orders of magnitude faster than any real melt's, and the glass has no hydrogen or pores, so a deposited film may be denser or lighter. This composition may crystallise or unmix when it is really melted. In tests r²SCAN-D3 lowered the potential's resting cells by 20 to 75 meV/atom, so the potential's structures are approximate.", "check_against_measurements": "None of these values has been checked against measurements.", "atoms_in_the_cell": {"Ge": 18, "Si": 9, "Te": 55}, "shows_crystalline_order": false, "formation_energy_ev_per_atom": 0.036, "r2scan_gap_ev": 0.637, "r2scan_gap_without_tail_states_ev": 1.215, "hse06_gap_ev": 0.973, "hse06_gap_without_tail_states_ev": 1.608, "relaxation": {"converged": true, "steps": 27, "energy_change_ev": -2.256, "largest_force_left_ev_per_angstrom": 0.07}, "structure_from_the_learned_potential": {"cubic_cell_side_angstrom": 14.203, "positions_angstrom": {"Ge": [[0.608, 1.378, 12.008], [7.941, 5.343, 14.098], [2.223, 13.291, 0.623], [12.835, 7.061, 8.909], [10.255, 1.814, 6.254], [11.792, 11.346, 0.651], [5.516, 13.848, 1.97], [8.454, 1.083, 12.098], [1.193, 6.011, 12.14], [9.927, 11.463, 3.741], [5.129, 7.638, 12.016], [13.411, 13.055, 5.463], [7.921, 10.307, 6.544], [10.356, 12.242, 11.524], [11.557, 5.959, 1.257], [13.477, 13.416, 12.359], [0.421, 4.235, 9.058], [1.951, 7.844, 10.622]], "Si": [[7.488, 10.053, 12.279], [12.773, 3.063, 3.48], [5.268, 5.554, 3.166], [3.514, 2.048, 3.121], [2.781, 4.447, 9.477], [1.346, 1.193, 3.321], [8.31, 3.809, 10.367], [2.247, 0.812, 9.059], [8.217, 3.925, 8.008]], "Te": [[9.868, 10.239, 8.341], [10.017, 9.777, 12.366], [11.113, 13.781, 13.607], [8.172, 13.086, 10.234], [12.835, 7.876, 0.01], [12.709, 5.576, 3.577], [2.141, 7.894, 3.966], [11.443, 3.802, 13.971], [11.986, 12.896, 3.027], [8.13, 8.421, 4.745], [10.809, 9.058, 4.304], [1.594, 12.915, 3.275], [7.212, 4.52, 4.374], [10.425, 2.143, 3.653], [2.33, 13.048, 7.486], [3.801, 2.582, 8.107], [8.877, 2.92, 0.387], [4.939, 7.957, 3.925], [6.612, 8.988, 10.187], [3.023, 4.133, 11.962], [5.335, 10.201, 7.069], [3.557, 6.746, 8.807], [13.077, 5.254, 10.996], [14.114, 2.166, 1.487], [1.997, 9.957, 5.831], [10.322, 7.517, 8.256], [3.191, 9.506, 12.129], [13.477, 10.322, 5.878], [4.214, 1.634, 0.71], [3.108, 4.421, 3.899], [8.439, 11.191, 1.589], [12.547, 12.394, 10.125], [14.18, 9.17, 9.592], [6.443, 8.727, 14.13], [8.277, 12.625, 5.413], [6.353, 2.552, 11.258], [10.33, 2.337, 10.64], [7.784, 1.598, 7.171], [0.23, 11.406, 13.802], [0.098, 2.133, 5.329], [9.187, 6.955, 1.539], [10.607, 4.284, 7.245], [1.05, 6.66, 0.433], [8.582, 6.001, 11.566], [5.033, 12.737, 8.106], [8.082, 13.926, 1.528], [2.767, 14.163, 11.363], [4.402, 11.708, 0.919], [14.017, 5.698, 6.996], [11.361, 13.832, 7.14], [5.374, 5.245, 0.654], [6.409, 12.346, 12.342], [5.068, 0.571, 4.405], [14.019, 1.637, 9.239], [6.527, 5.446, 6.917]]}}, "structure_relaxed_by_dft": {"cubic_cell_side_angstrom": 14.203, "positions_angstrom": {"Ge": [[0.741, 1.379, 12.306], [7.994, 5.595, 14.052], [2.01, 13.202, 0.799], [13.016, 7.062, 8.659], [10.513, 1.586, 6.679], [11.904, 11.288, 0.65], [5.223, 13.992, 2.062], [8.531, 1.184, 12.452], [1.114, 6.089, 12.084], [9.752, 11.718, 3.325], [5.227, 7.468, 11.786], [13.564, 12.529, 5.215], [7.826, 10.547, 6.362], [10.456, 12.359, 11.379], [11.498, 5.978, 1.522], [13.669, 13.335, 12.441], [0.532, 4.111, 9.164], [2.0, 7.884, 10.61]], "Si": [[7.477, 10.014, 11.924], [12.603, 2.946, 3.768], [5.273, 5.714, 3.109], [3.399, 2.278, 3.344], [2.87, 4.388, 9.62], [1.29, 1.255, 3.596], [8.211, 3.804, 10.451], [2.353, 0.624, 9.209], [8.212, 3.947, 8.086]], "Te": [[9.994, 10.676, 7.962], [10.022, 9.877, 11.983], [11.226, 13.683, 13.562], [8.275, 13.39, 10.278], [12.855, 7.878, 0.36], [12.557, 5.507, 3.86], [2.283, 8.573, 3.408], [11.494, 3.952, 14.065], [12.057, 12.922, 2.924], [8.241, 8.406, 4.897], [10.642, 9.354, 3.974], [1.765, 12.97, 3.536], [7.24, 4.726, 4.342], [10.288, 2.026, 4.031], [2.337, 12.931, 7.649], [3.749, 2.527, 8.192], [8.948, 3.29, 0.582], [5.012, 8.255, 3.328], [6.528, 9.006, 9.794], [2.857, 4.142, 12.104], [5.147, 10.278, 6.463], [3.618, 6.673, 8.864], [13.044, 5.338, 10.832], [13.974, 2.097, 1.752], [1.963, 9.13, 6.142], [10.624, 7.439, 7.699], [3.301, 9.343, 12.219], [13.56, 9.797, 5.446], [3.875, 1.736, 0.916], [3.03, 4.743, 3.805], [8.496, 11.646, 1.017], [12.72, 12.512, 10.123], [0.087, 9.168, 9.455], [6.502, 8.791, 13.851], [7.92, 12.679, 4.884], [6.345, 2.527, 11.513], [10.315, 2.454, 10.804], [7.907, 1.585, 7.256], [0.295, 11.238, 13.868], [14.132, 2.02, 5.615], [9.245, 7.323, 1.307], [10.633, 4.454, 7.481], [1.001, 6.478, 0.438], [8.433, 6.117, 11.507], [4.402, 11.045, 8.992], [7.774, 0.022, 1.556], [2.901, 14.134, 11.572], [4.361, 11.782, 0.994], [0.029, 5.421, 6.981], [11.18, 13.014, 6.978], [5.509, 5.11, 0.641], [6.575, 12.336, 12.212], [5.136, 0.852, 4.488], [14.124, 1.568, 9.499], [6.521, 5.495, 6.962]]}}, "run_times": ["a learned potential's quench at 0.5 K/ps in LAMMPS, 4 melts to a run, 4 runs (400 atoms): 5,849 to 6,241 s each on 4 vCPUs (AMD EPYC).", "a learned potential's quench of 6 small cells in LAMMPS (81 atoms): 240 s on 4 vCPUs (AMD EPYC).", "r²SCAN-D3 relaxation, 6 runs (81 to 82 atoms): 158 to 759 s each on 16 vCPUs (AMD EPYC, Intel Xeon).", "r²SCAN-D3 single point, 6 runs (81 to 82 atoms): 9 to 37 s each on 16 vCPUs (AMD EPYC, Intel Xeon).", "HSE06 single point, 6 runs (81 to 82 atoms): 27 to 60 s each on 16 vCPUs (AMD EPYC, Intel Xeon)."]}